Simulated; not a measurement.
{"material": "I-4 Cu₂ZnGeTe₄(001) on Pm-3m ScF₃(100)", "family": "junctions of semiconductors and insulators", "design": {"substrate": "ScF3", "film": "Cu2ZnGeTe4", "fit": 1}, "method": "One abrupt interface between two stoichiometric slabs in vacuum, at 0 K, with the film strained to the substrate. Indices are on the axes of each space group's standard setting. Each crystal was relaxed beforehand in r²SCAN+rVV10 in VASP. The learned potential PET-MAD ranked its faces and endings, and with D3 chose the arrangement, and but for magnetic metals and some other magnets set the film's thinning and inner displacements and each slab's far face, which DFT holds as they are. r²SCAN+rVV10 in our DFT code (PAW, 480 eV, dipole correction) relaxed up to 6 Å on each side of the interface, and the same atoms of each slab alone, for up to three pairs of endings. The values are those of the pair with the highest work of separation less the cost of its two cuts, which is the potential's less what the bare slabs gain in DFT. Band edges are those of the unstrained bulk crystals in HSE06, plus any spin–orbit shift from r²SCAN in VASP, lined up by the atoms' potentials in each slab's middle, and followed to the interface along any field there.", "check_against_measurements": {"summary": "The valence offsets were compared with published measurements on 103 pairs, whatever face was measured, and the conduction offsets on 40, many of them derived from measured gaps. They were 0.91 and 0.93 eV off (root mean square). Half of the valence offsets were within 0.38 eV, but 19 missed by over 1 eV, and the worst by 3.9 eV. Sorted afterwards, those with a face that is said to be made neutral by a partly filled plane, or with a warning of a field, did no better than predicting no change, and those with a gap of over 6 eV were about 1.2 eV off. The work and the dipole are unchecked. About a fifth of the library was added after this comparison: most of its magnets, ordered alloys and semimetals, every crystal of over 24 atoms, and those with Pr, Nd or a noble gas.", "properties": {"valence offset": {"bar": "missed, with a mean error in a change of 0.92 eV, against a bar of 0.35 and 1.76 for predicting no change", "least_change_taken_as_resolved": "0.95 eV"}, "conduction offset": {"bar": "missed, with a mean error in a change of 0.70 eV, against a bar of 0.35 and 1.42 for predicting no change", "least_change_taken_as_resolved": "0.95 eV"}}}, "warnings": ["Spin–orbit coupling may close or invert Cu₂ZnGeTe₄'s gap, which these edges don't allow for, so they may be out by a few tenths of an eV.", "Nothing tests how far the two crystals would react in time, or whether this interface could be grown. Other faces, endings or oxygen contents can give very different values."], "caution": "Some of these results are doubtful; see the notes after them.", "substrate": {"formula": "ScF3", "space_group": "Pm-3m", "lattice_lengths_A": [4.032, 4.032, 4.032], "face": "(100)", "cells_in_the_ending": 2, "outer_planes_before_relaxing": "F, Sc₂F₄ at 2.0 Å", "on_the_relaxed_bare_face": "each element's outermost atom lies at a depth of 0.0 Å for F and 1.8 Å for Sc", "hse06_gap_eV": 8.79, "r2scan_rvv10_gap_without_spin_orbit_coupling_eV": 6.98, "spin_orbit_coupling_included": false, "bare_ionisation_energy_eV": 11.95, "bare_electron_affinity_eV": 3.15}, "film": {"formula": "Cu2ZnGeTe4", "space_group": "I-4", "lattice_lengths_A": [5.994, 5.994, 11.93], "face": "(001)", "cells_in_the_ending": 2, "outer_planes_before_relaxing": "CuGe, Te₄ at 1.5 Å, Cu₂Zn₂ at 3.0 Å", "on_the_relaxed_bare_face": "each element's outermost atom lies at a depth of 0.0 Å for Ge, 0.3 Å for Te, 1.2 Å for Cu and 1.9 Å for Zn", "note": "The lattice lengths are the unstrained crystal's, and the bare levels the strained film's.", "hse06_gap_eV": 0.39, "r2scan_rvv10_gap_without_spin_orbit_coupling_eV": 0.04, "spin_orbit_coupling_included": true, "bare_ionisation_energy_eV": 5.21, "bare_electron_affinity_eV": 4.82}, "fit": "2 cells of Cu₂ZnGeTe₄(001) on 4 of ScF₃(100), with [110] along [001], in 65.0 Å² and 144 atoms; the film is strained by −4.9% and −4.9% in the plane and +5.8% along its normal", "values": {"valence_offset_eV": 6.42, "conduction_offset_eV": -1.98, "work_of_separation_J_per_m2": 0.32, "shortest_distance_across_A": 2.0, "interface_dipole_eV": -0.31, "alignment": "straddling (type I), with the lower conduction edge in Cu₂ZnGeTe₄ and the higher valence edge in Cu₂ZnGeTe₄"}, "standard_errors": {}, "definitions": {"valence_offset_eV": "The film's valence edge less the substrate's.", "conduction_offset_eV": "The film's conduction edge less the substrate's.", "work_of_separation_J_per_m2": "The energy to part the interface into two relaxed slabs, with the film still strained.", "shortest_distance_across_A": "The shortest distance between an atom of the substrate and one of the film.", "interface_dipole_eV": "How far joining raises the film's levels against the substrate's, from where a common vacuum level puts them."}, "search": ["the learned potential PET-MAD, with D3's dispersion, relaxed 32 placings, and has a work of separation of 0.44 J/m² for this one", "ScF₃(100) is made neutral by a partly filled outer plane, and ends, before relaxing and in 2 cells of its face, in F, Sc₂F₄ at 2.0 Å", "Cu₂ZnGeTe₄(001) is made neutral by a partly filled outer plane, and ends, before relaxing and in 2 cells of its face, in CuGe, Te₄ at 1.5 Å, Cu₂Zn₂ at 3.0 Å"], "other_endings": [], "bonding": "shortest distance across 2.00 Å (Cu–F, the film's atom first); contacts within 1.17 times their covalent radii and 0.7 Å of both atoms' shortest: Cu–F 1.5 per nm² at 2.00 Å, Ge–Sc 1.5 per nm² at 3.22 Å", "structure": {"cell_A": [[0.0, 8.063, 0.0], [-8.063, 0.0, 0.0], [0.0, 0.0, 60.48]], "symbols": "F Sc F F Sc F F F F Sc F F Sc F F F F Sc F F Sc F F F F Sc F F Sc F F F F Sc F F Sc F F F F Sc F F Sc F F F F Sc F F Sc F F F F Sc F F Sc F F F F Sc F F Sc F F F F Sc F F Sc F F F Cu Ge Te Te Te Te Cu Zn Cu Zn Te Te Te Te Cu Ge Cu Ge Te Te Te Te Cu Zn Cu Zn Te Te Te Te Cu Ge Cu Ge Te Te Te Te Cu Zn Cu Zn Te Te Te Te Cu Ge Cu Ge Te Te Te Te Cu Zn Cu Zn Te Te Te Te Cu Ge", "substrate_atoms": 80, "positions_from_the_learned_potential_A": [[-8.05, 0.03, 7.64], [-0.0, 8.06, 9.47], [-6.1, 4.04, 9.55], [-0.02, 6.0, 9.54], [-0.0, 4.03, 9.77], [-1.97, 4.02, 9.57], [-8.06, 2.06, 9.57], [-0.01, 0.0, 11.66], [-8.06, 4.04, 11.69], [0.0, 0.0, 13.68], [-6.05, 4.03, 13.68], [-0.0, 6.05, 13.68], [0.0, 4.03, 13.68], [-2.02, 4.03, 13.68], [0.0, 2.02, 13.68], [0.0, 0.0, 15.7], [0.0, 4.03, 15.7], [0.0, 0.0, 17.72], [-6.05, 4.03, 17.72], [-0.0, 6.05, 17.72], [0.0, 4.03, 17.72], [-2.02, 4.03, 17.72], [0.0, 2.02, 17.72], [0.0, 0.0, 19.73], [0.0, 4.03, 19.73], [0.0, 0.0, 21.75], [-6.05, 4.03, 21.75], [-0.0, 6.05, 21.75], [0.0, 4.03, 21.75], [-2.02, 4.03, 21.75], [0.0, 2.02, 21.75], [-0.01, 7.99, 23.78], [-8.06, 4.06, 23.82], [-8.06, 8.04, 25.73], [-6.03, 4.11, 25.96], [-0.07, 6.05, 25.99], [-0.02, 4.03, 25.83], [-2.06, 4.0, 25.89], [-8.0, 1.98, 25.76], [-0.08, 3.73, 27.78], [-4.02, 4.06, 7.64], [-4.03, 4.03, 9.47], [-2.07, 0.01, 9.55], [-4.05, 1.97, 9.54], [-4.03, 8.06, 9.77], [-6.0, 8.05, 9.57], [-4.03, 6.1, 9.57], [-4.04, 4.03, 11.66], [-4.03, 0.01, 11.69], [-4.03, 4.03, 13.68], [-2.02, 0.0, 13.68], [-4.03, 2.02, 13.68], [-4.03, 0.0, 13.68], [-6.05, 0.0, 13.68], [-4.03, 6.05, 13.68], [-4.03, 4.03, 15.7], [-4.03, 0.0, 15.7], [-4.03, 4.03, 17.72], [-2.02, 0.0, 17.72], [-4.03, 2.02, 17.72], [-4.03, 0.0, 17.72], [-6.05, 0.0, 17.72], [-4.03, 6.05, 17.72], [-4.03, 4.03, 19.73], [-4.03, 0.0, 19.73], [-4.03, 4.03, 21.75], [-2.02, 0.0, 21.75], [-4.03, 2.02, 21.75], [-4.03, 0.0, 21.75], [-6.05, 0.0, 21.75], [-4.03, 6.05, 21.75], [-4.07, 4.13, 23.78], [-4.02, 8.04, 23.79], [-4.05, 4.05, 25.69], [-1.97, 0.05, 25.86], [-4.1, 2.08, 25.76], [-4.03, 0.02, 25.87], [-6.08, 7.98, 25.83], [-3.98, 6.01, 26.0], [-4.04, 0.2, 27.72], [-3.11, 6.44, 50.82], [-2.92, 2.68, 52.84], [-0.25, 3.59, 51.74], [-4.46, 4.51, 51.66], [-4.1, 0.56, 51.65], [-0.1, 0.76, 51.64], [-6.48, 4.38, 50.02], [-2.24, 4.18, 50.09], [-2.01, 0.37, 50.01], [-6.16, 0.52, 50.0], [-2.09, 6.37, 48.44], [-2.28, 2.25, 48.36], [-6.17, 2.52, 48.35], [-6.32, 6.44, 48.5], [-0.18, 6.41, 46.83], [-0.18, 2.38, 46.83], [-4.21, 2.38, 46.83], [-4.21, 6.41, 46.83], [-4.17, 4.34, 45.25], [-0.24, 4.45, 45.25], [-0.14, 0.31, 45.25], [-4.27, 0.42, 45.25], [-2.2, 4.4, 43.67], [-6.23, 4.39, 43.68], [-6.24, 0.36, 43.67], [-2.2, 0.36, 43.68], [-6.18, 6.46, 42.11], [-6.28, 2.33, 42.1], [-2.14, 2.43, 42.11], [-2.25, 6.36, 42.1], [-4.21, 6.41, 40.52], [-4.21, 2.38, 40.52], [-0.18, 2.38, 40.52], [-0.18, 6.41, 40.52], [-0.14, 4.34, 38.94], [-4.27, 4.45, 38.94], [-4.17, 0.31, 38.94], [-0.24, 0.42, 38.94], [-6.24, 4.4, 37.36], [-2.2, 4.39, 37.37], [-2.2, 0.36, 37.36], [-6.23, 0.36, 37.37], [-2.14, 6.46, 35.8], [-2.25, 2.33, 35.79], [-6.18, 2.43, 35.8], [-6.28, 6.36, 35.79], [-0.18, 6.41, 34.21], [-0.18, 2.38, 34.21], [-4.21, 2.38, 34.21], [-4.21, 6.41, 34.21], [-4.12, 4.35, 32.65], [-0.17, 4.45, 32.63], [-0.26, 0.31, 32.61], [-4.43, 0.41, 32.67], [-2.11, 4.36, 31.07], [-6.21, 4.31, 31.01], [-6.37, 0.25, 30.96], [-2.41, 0.38, 31.06], [-5.87, 6.32, 29.39], [-5.66, 2.27, 29.51], [-2.62, 2.46, 29.52], [-2.06, 6.38, 29.53], [-0.13, 1.93, 28.54], [-7.98, 7.72, 29.0]], "relaxed_positions_A": [[-8.05, 0.03, 7.64], [-0.0, 8.06, 9.47], [-6.1, 4.04, 9.55], [-0.02, 6.0, 9.54], [-0.0, 4.03, 9.77], [-1.97, 4.02, 9.57], [-8.06, 2.06, 9.57], [-0.01, 0.0, 11.66], [-8.06, 4.04, 11.69], [0.0, 0.0, 13.68], [-6.05, 4.03, 13.68], [0.0, 6.05, 13.68], [0.0, 4.03, 13.68], [-2.02, 4.03, 13.68], [0.0, 2.02, 13.68], [0.0, 0.0, 15.7], [0.0, 4.03, 15.7], [0.0, 0.0, 17.72], [-6.05, 4.03, 17.72], [0.0, 6.05, 17.72], [0.0, 4.03, 17.72], [-2.02, 4.03, 17.72], [0.0, 2.02, 17.72], [0.0, 0.0, 19.73], [0.0, 4.03, 19.73], [0.0, 0.0, 21.75], [-6.05, 4.03, 21.75], [0.0, 6.05, 21.75], [0.0, 4.03, 21.75], [-2.02, 4.03, 21.75], [0.0, 2.02, 21.75], [0.0, 8.0, 23.76], [-8.05, 4.06, 23.77], [-8.05, 8.06, 25.74], [-6.02, 4.1, 25.86], [-0.05, 6.06, 25.89], [0.0, 4.04, 25.82], [-2.04, 3.99, 25.79], [-7.99, 2.0, 25.68], [-0.08, 3.75, 27.74], [-4.02, 4.06, 7.64], [-4.03, 4.03, 9.47], [-2.07, 0.01, 9.55], [-4.05, 1.97, 9.54], [-4.03, 8.06, 9.77], [-6.0, 8.05, 9.57], [-4.03, 6.1, 9.57], [-4.04, 4.03, 11.66], [-4.03, 0.01, 11.69], [-4.03, 4.03, 13.68], [-2.02, 0.0, 13.68], [-4.03, 2.02, 13.68], [-4.03, 0.0, 13.68], [-6.05, 0.0, 13.68], [-4.03, 6.05, 13.68], [-4.03, 4.03, 15.7], [-4.03, 0.0, 15.7], [-4.03, 4.03, 17.72], [-2.02, 0.0, 17.72], [-4.03, 2.02, 17.72], [-4.03, 0.0, 17.72], [-6.05, 0.0, 17.72], [-4.03, 6.05, 17.72], [-4.03, 4.03, 19.73], [-4.03, 0.0, 19.73], [-4.03, 4.03, 21.75], [-2.02, 0.0, 21.75], [-4.03, 2.02, 21.75], [-4.03, 0.0, 21.75], [-6.05, 0.0, 21.75], [-4.03, 6.05, 21.75], [-4.05, 4.1, 23.76], [-4.02, 8.03, 23.74], [-4.03, 4.03, 25.71], [-1.97, 0.05, 25.77], [-4.09, 2.06, 25.66], [-4.02, 0.0, 25.83], [-6.07, 7.99, 25.75], [-3.97, 6.0, 25.9], [-4.03, 0.2, 27.67], [-3.15, 6.45, 50.71], [-2.96, 2.69, 52.73], [-0.28, 3.61, 51.63], [-4.5, 4.53, 51.55], [-4.13, 0.58, 51.54], [-0.13, 0.78, 51.53], [-6.51, 4.39, 49.91], [-2.27, 4.2, 49.98], [-2.04, 0.38, 49.9], [-6.19, 0.54, 49.89], [-2.13, 6.38, 48.33], [-2.31, 2.27, 48.25], [-6.2, 2.53, 48.24], [-6.35, 6.46, 48.39], [-0.22, 6.43, 46.72], [-0.22, 2.4, 46.72], [-4.25, 2.4, 46.72], [-4.25, 6.43, 46.72], [-4.2, 4.36, 45.14], [-0.27, 4.47, 45.14], [-0.17, 0.32, 45.14], [-4.3, 0.43, 45.14], [-2.24, 4.41, 43.56], [-6.27, 4.41, 43.57], [-6.27, 0.38, 43.56], [-2.24, 0.38, 43.57], [-6.21, 6.48, 42.0], [-6.32, 2.35, 41.99], [-2.18, 2.44, 42.0], [-2.29, 6.38, 41.99], [-4.25, 6.43, 40.41], [-4.25, 2.4, 40.41], [-0.22, 2.4, 40.41], [-0.22, 6.43, 40.41], [-0.17, 4.36, 38.83], [-4.3, 4.47, 38.83], [-4.2, 0.32, 38.83], [-0.27, 0.43, 38.83], [-6.27, 4.41, 37.25], [-2.24, 4.41, 37.26], [-2.24, 0.38, 37.25], [-6.27, 0.38, 37.26], [-2.18, 6.48, 35.69], [-2.29, 2.35, 35.68], [-6.21, 2.44, 35.69], [-6.32, 6.38, 35.68], [-0.22, 6.43, 34.1], [-0.22, 2.4, 34.1], [-4.25, 2.4, 34.1], [-4.25, 6.43, 34.1], [-4.12, 4.37, 32.52], [-0.18, 4.46, 32.52], [-0.32, 0.32, 32.51], [-4.48, 0.45, 32.55], [-2.1, 4.29, 30.95], [-6.23, 4.29, 30.89], [-6.42, 0.33, 30.87], [-2.47, 0.4, 30.91], [-5.85, 6.36, 29.36], [-5.68, 2.28, 29.35], [-2.61, 2.45, 29.35], [-2.06, 6.36, 29.45], [-0.11, 1.94, 28.59], [-7.99, 7.69, 28.94]], "largest_force_eV_per_A": 0.05}, "notes_on_the_results": {"known_limit": "Our DFT code often warns that a k-mesh, which is shifted off Γ, lacks the crystal's symmetry. For 107 bulk crystals with that warning, the HSE06 gaps were within 0.1 eV of VASP's. Its effect on the slabs is untested. ", "warnings": ["ScF₃'s bare levels, and so the dipole, are those of its partly filled plane, and may be far from a real surface's. So may the line-up, where the crystals hardly bond.", "The slab of Cu₂ZnGeTe₄ carries a field, by which its levels are put 0.15 eV higher at the interface than in its middle. The values are less sure for that.", "Cu₂ZnGeTe₄'s bare levels, and so the dipole, are those of its partly filled plane, and may be far from a real surface's. So may the line-up, where the crystals hardly bond.", "The joined cell has next to no gap in r²SCAN, so the offsets depend on how the states there are filled.", "The joined cell has rearranged, moving an atom of Ge in Cu₂ZnGeTe₄ by 1.7 Å, and another search could end elsewhere.", "Alone, the slab of Cu₂ZnGeTe₄ has rearranged, moving an atom of Cu by 2.5 Å. Its bare levels are that slab's, and the work is measured against it."]}, "run_times": ["structure search with the learned potential PET-MAD and D3 (144 atoms): 320 s on 16 vCPUs (AMD EPYC).", "r²SCAN+rVV10 potentials and edges of a bulk crystal in our DFT code, 2 runs (4 to 8 atoms): 6 to 10 s each on 16 vCPUs (AMD EPYC).", "HSE06 band edges of a bulk crystal in our DFT code, 2 runs (4 to 8 atoms): 5 to 16 s each on 16 vCPUs (AMD EPYC).", "r²SCAN+rVV10 relaxation of a slab in our DFT code, 3 runs (64 to 144 atoms): 44 to 554 s each on 16 vCPUs (AMD EPYC, Intel Xeon).", "r²SCAN+rVV10 single point of a slab in our DFT code, 3 runs (64 to 144 atoms): 124 to 569 s each on 16 vCPUs (Intel Xeon)."]}